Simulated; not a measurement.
{"series": "Wet etching by OH⁻, with 3 further water molecules: Si–OH, with OH or F on the centre", "what_changes": "the number of F groups on the centre", "about": "These values are gathered from the members' own records, and the series may have further members that aren't given here. A pair of members is compared in the methods that have both. The methods disagree on it if two put it in opposite orders, each by more than any stated margin, and it's otherwise too close to tell if one is within that margin. Signs are counted likewise. A percentage is null where the mean size is within the margin. Agreement between methods doesn't show that they're right.", "quantities": [{"quantity": "the free-energy barrier at 25 °C, in kJ/mol, as the largest rise from the separate reactants, their complex or an intermediate", "methods_and_checks": ["Each cluster is a free molecule, whose name gives the bond that breaks after a dash, or as atoms 1 and 2 of its SMILES, and one step's rate isn't a film's etch rate. The functionals' values are def2-TZVPD single points by PySCF 2.15.1, in SMD water unless another continuum is named, on B3LYP-D4's structures, which a learned potential proposed, and with B3LYP-D4's vibrations. Any CCSD(T) is Psi4 1.11's DLPNO, with MP2's correction to the basis limit and ωB97M-V's solvation. The separate reactants are the cluster alone, and the etchant with its waters, each at 1 mol/L but for water, which is pure. Every method's barrier is along the path whose top is the lowest found by ωB97M-V, though it may start from a minimum beside that path, and every method's highest free energy is on that same path, which needn't be the lowest by the other methods. These calculations missed their check against measurements. ωB97M-V's barriers are 13 kJ/mol (17%) off on average for molecules in water, and order 49 of 53 clearly different pairs rightly, but its differences are about as far off as the measured ones are large. Against films' etch rates it's 27 kJ/mol (30%) off for Si, Ge and their compounds, and 44 (54%) too low for metals' oxides. It orders only 24 of 35 clear pairs of films rightly, and wrongly makes nitride faster than silica in dilute HF, and Ge slower than Si in H₂O₂.", "Water's own path also runs in such a bath, so a barrier above water's doesn't mean that this etchant slows the step."], "members": [{"member": "Si(OH)₃–OH", "note": "Associative.", "ωB97M-V": 49.4, "PBE0-D3(BJ)": 54.1, "r²SCAN-D4": 51.3, "LC-ωPBE-D3(BJ)": 49.8, "CCSD(T)": 51.5, "ωB97M-V in C-PCM": 48.3}, {"member": "Si(OH)₂F–OH", "note": "Associative.", "ωB97M-V": 49.6, "PBE0-D3(BJ)": 52.4, "r²SCAN-D4": 46.5, "LC-ωPBE-D3(BJ)": 51.1, "CCSD(T)": 54.5, "ωB97M-V in C-PCM": 48.5}, {"member": "Si(OH)F₂–OH", "note": "Associative.", "ωB97M-V": 73.7, "PBE0-D3(BJ)": 65.8, "r²SCAN-D4": 62.1, "LC-ωPBE-D3(BJ)": 72.9, "CCSD(T)": 78.0, "ωB97M-V in C-PCM": 67.1}, {"member": "SiF₃–OH", "note": "Associative.", "ωB97M-V": 68.0, "PBE0-D3(BJ)": 65.8, "r²SCAN-D4": 55.1, "LC-ωPBE-D3(BJ)": 61.1, "CCSD(T)": 80.3, "ωB97M-V in C-PCM": 73.0}], "agreement": {"margin": 4.0, "all methods": {"on_each_member's_sign": {"agree": 4, "disagree": 0}, "on_each_pair's_order": {"agree": 3, "disagree": 1, "too_close_to_tell": 2}}, "PBE0-D3(BJ) against ωB97M-V": {"on_each_member's_sign": {"agree": 4, "disagree": 0}, "on_each_pair's_order": {"agree": 4, "disagree": 0, "too_close_to_tell": 2}, "mean_difference": -0.65, "mean_absolute_difference_as_percent_of_the_mean_size": 7.3, "mean_absolute_difference_in_changes_between_members_as_percent_of_their_mean_size": 46.9}, "r²SCAN-D4 against ωB97M-V": {"on_each_member's_sign": {"agree": 4, "disagree": 0}, "on_each_pair's_order": {"agree": 4, "disagree": 0, "too_close_to_tell": 2}, "mean_difference": -6.43, "mean_absolute_difference_as_percent_of_the_mean_size": 12.3, "mean_absolute_difference_in_changes_between_members_as_percent_of_their_mean_size": 57.9}, "LC-ωPBE-D3(BJ) against ωB97M-V": {"on_each_member's_sign": {"agree": 4, "disagree": 0}, "on_each_pair's_order": {"agree": 5, "disagree": 0, "too_close_to_tell": 1}, "mean_difference": -1.45, "mean_absolute_difference_as_percent_of_the_mean_size": 4.0, "mean_absolute_difference_in_changes_between_members_as_percent_of_their_mean_size": 28.9}, "CCSD(T) against ωB97M-V": {"on_each_member's_sign": {"agree": 4, "disagree": 0}, "on_each_pair's_order": {"agree": 4, "disagree": 0, "too_close_to_tell": 2}, "mean_difference": 5.9, "mean_absolute_difference_as_percent_of_the_mean_size": 9.8, "mean_absolute_difference_in_changes_between_members_as_percent_of_their_mean_size": 34.2}, "ωB97M-V in C-PCM against ωB97M-V": {"on_each_member's_sign": {"agree": 4, "disagree": 0}, "on_each_pair's_order": {"agree": 4, "disagree": 1, "too_close_to_tell": 1}, "mean_difference": -0.95, "mean_absolute_difference_as_percent_of_the_mean_size": 5.7, "mean_absolute_difference_in_changes_between_members_as_percent_of_their_mean_size": 38.1}}}, {"quantity": "the path's highest free energy above the separate reactants at 25 °C, in kJ/mol", "methods_and_checks": ["Each cluster is a free molecule, whose name gives the bond that breaks after a dash, or as atoms 1 and 2 of its SMILES, and one step's rate isn't a film's etch rate. The functionals' values are def2-TZVPD single points by PySCF 2.15.1, in SMD water unless another continuum is named, on B3LYP-D4's structures, which a learned potential proposed, and with B3LYP-D4's vibrations. Any CCSD(T) is Psi4 1.11's DLPNO, with MP2's correction to the basis limit and ωB97M-V's solvation. The separate reactants are the cluster alone, and the etchant with its waters, each at 1 mol/L but for water, which is pure. Every method's barrier is along the path whose top is the lowest found by ωB97M-V, though it may start from a minimum beside that path, and every method's highest free energy is on that same path, which needn't be the lowest by the other methods. These calculations missed their check against measurements. ωB97M-V's barriers are 13 kJ/mol (17%) off on average for molecules in water, and order 49 of 53 clearly different pairs rightly, but its differences are about as far off as the measured ones are large. Against films' etch rates it's 27 kJ/mol (30%) off for Si, Ge and their compounds, and 44 (54%) too low for metals' oxides. It orders only 24 of 35 clear pairs of films rightly, and wrongly makes nitride faster than silica in dilute HF, and Ge slower than Si in H₂O₂.", "Water's own path also runs in such a bath, so a barrier above water's doesn't mean that this etchant slows the step."], "members": [{"member": "Si(OH)₃–OH", "ωB97M-V": 40.3, "PBE0-D3(BJ)": 45.2, "LC-ωPBE-D3(BJ)": 48.3, "CCSD(T)": 43.3, "ωB97M-V in C-PCM": 36.1}, {"member": "Si(OH)₂F–OH", "ωB97M-V": 24.7, "PBE0-D3(BJ)": 24.6, "r²SCAN-D4": 16.9, "LC-ωPBE-D3(BJ)": 31.0, "CCSD(T)": 29.3, "ωB97M-V in C-PCM": 17.5}, {"member": "Si(OH)F₂–OH", "ωB97M-V": 19.0, "PBE0-D3(BJ)": 19.5, "r²SCAN-D4": 10.3, "LC-ωPBE-D3(BJ)": 25.1, "CCSD(T)": 24.5, "ωB97M-V in C-PCM": 10.0}, {"member": "SiF₃–OH", "ωB97M-V": -2.4, "PBE0-D3(BJ)": -2.9, "r²SCAN-D4": -10.7, "LC-ωPBE-D3(BJ)": -0.1, "CCSD(T)": 6.5, "ωB97M-V in C-PCM": -8.6}]}]}